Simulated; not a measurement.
{"property": "segregation of a dopant, solute or vacancy to a planar fault", "host": "C", "host_structure": "diamond-cubic", "fault": "coherent twin boundary on (1 1 1)", "guest": "V on a site of C, at a charge of +1", "series": ["Guests on sites of C at the coherent twin boundary on (1 1 1) in diamond-cubic C"], "definition": "A segregation energy is that of the cell with the guest at a site, less that with it at the reference, 9.0 Å from the fault's middle. A negative one means that the fault binds the guest. The cell has a uniform background of opposite charge, and no free carriers. The record is for this charge alone, which needn't be the stable one.", "method": "r²SCAN, with plane waves and PAW, in a fixed periodic cell of 432 sites, in which the faults lie 19 Å apart and the guest 8.7 Å from its images. The learned potential PET-MAD, which knows no charge, relaxed 24 starts, with the guest or its neighbours pushed off each site. r²SCAN relaxed every atom, from each ideal site and from a form off it, and from six pushes of the guest or a neighbour, shaken and without symmetry. The plane waves faded out smoothly about a cutoff of 390 eV, with Gaussian smearing of 0.01 eV, and energies are taken to zero width. The k-mesh was 3×3×1, shifted off Γ. The DFT code's search for lower electronic states ran on each final structure, and included magnetic ones. HSE06 and PBEsol repeated the main sites as single points on r²SCAN's structures, at 390 and 390 eV. The structures were scaled by 0.998 for PBEsol, which brings the pure host to that functional's own volume. There is no spin–orbit coupling, and no vibration or temperature. Neighbours are listed out to 1.88 Å, or to 1.22 times the nearest one's distance if that is more.", "known_errors": "No segregation energy has been checked against a measurement. Wider or longer cells moved ten guests' energies by 0.003 eV (3%) on average, and at most by 0.019. A search with about three times the starts, and harder shakes, changed one of 32 cases drawn at random by over 0.01 eV: an interstitial H, by 0.08. None of those guests had a lone pair.", "doubts": ["Some of these results are doubtful; see the notes after them."], "lowest_site_near_the_fault": {"height_ang": -1.3}, "sites": [{"height_ang": -0.78, "r2SCAN": {"without_the_guest": {"stacking": "hexagonal", "neighbours_ang": "3 C at 1.543, 1 C at 1.565", "bader_charge_e": -0.01}, "neighbours_ang": "1 C at 1.779, 3 C at 1.809", "move_off_the_site_ang": 0.06, "bader_charge_e": 1.54, "moment_muB": 0.11, "gap_on_a_mesh_that_misses_the_band_edges_eV": 0.0}}, {"height_ang": -1.3, "r2SCAN": {"without_the_guest": {"stacking": "cubic", "neighbours_ang": "4 C at 1.542", "bader_charge_e": 0.01}, "neighbours_ang": "3 C at 1.765, 1 C at 2.035, 1 C at 2.090", "move_off_the_site_ang": 0.56, "bader_charge_e": 1.5, "gap_on_a_mesh_that_misses_the_band_edges_eV": 0.43}}, {"height_ang": -2.84, "r2SCAN": {"without_the_guest": {"stacking": "cubic", "neighbours_ang": "4 C at 1.541", "bader_charge_e": 0.0}, "neighbours_ang": "3 C at 1.754, 1 C at 2.073", "move_off_the_site_ang": 0.54, "bader_charge_e": 1.5, "gap_on_a_mesh_that_misses_the_band_edges_eV": 0.56}}, {"height_ang": -3.35, "r2SCAN": {"without_the_guest": {"stacking": "cubic", "neighbours_ang": "4 C at 1.542", "bader_charge_e": 0.0}, "neighbours_ang": "3 C at 1.757, 1 C at 2.075", "move_off_the_site_ang": 0.54, "bader_charge_e": 1.5, "gap_on_a_mesh_that_misses_the_band_edges_eV": 0.54}}, {"height_ang": -7.46, "r2SCAN": {"without_the_guest": {"stacking": "cubic", "neighbours_ang": "4 C at 1.541", "bader_charge_e": 0.0}, "neighbours_ang": "3 C at 1.757, 1 C at 2.074", "move_off_the_site_ang": 0.54, "bader_charge_e": 1.5, "gap_on_a_mesh_that_misses_the_band_edges_eV": 0.56}}, {"height_ang": -9.01, "role": "the reference", "stands_at_eV": 0.0, "r2SCAN": {"without_the_guest": {"stacking": "cubic", "neighbours_ang": "4 C at 1.541", "bader_charge_e": 0.0}, "neighbours_ang": "2 C at 1.756, 1 C at 1.761, 1 C at 2.074", "move_off_the_site_ang": 0.54, "bader_charge_e": 1.5, "gap_on_a_mesh_that_misses_the_band_edges_eV": 0.56}}], "clean_fault_r2SCAN": {"energy_mJ_per_m2": 122, "expansion_along_the_normal_ang": 0.028, "volume_for_each_site_ang3": 5.65}, "perfect_crystal_r2SCAN": {"space_group": "Fd-3m (227)", "unstrained_cell_to_which_the_indices_refer": {"a_ang": 3.56, "b_ang": 3.56, "c_ang": 3.56, "alpha": 90.0, "beta": 90.0, "gamma": 90.0}, "bulk_modulus_at_fixed_shape_and_sites_GPa": 452, "unstrained_gap_eV": 4.36}, "structures_r2SCAN": {"about": "The atoms are those nearest the guest, in Å from it, with z along the fault's normal.", "cell_ang": [[7.551, -4.36, 0.0], [0.0, 8.72, 0.0], [0.0, 0.0, 37.051]], "at_a_height_of_-0.78_ang": ["V 0.000 0.000 0.000", "C -0.003 -0.002 1.779", "C 1.454 0.839 -0.673", "C -1.457 0.836 -0.674", "C -0.005 -1.680 -0.674", "C 1.281 0.739 2.078", "C -1.286 0.739 2.078", "C -0.003 -1.483 2.078", "C 1.287 2.212 -0.071", "C 2.559 0.009 -0.071", "C 1.268 -2.223 -0.071", "C -1.291 2.209 -0.071", "C -1.275 -2.225 -0.071", "C -2.564 0.008 -0.071", "C 1.283 0.741 -2.168", "C -1.291 0.741 -2.169", "C -0.004 -1.488 -2.169"], "at_the_reference": ["V 0.000 0.000 0.000", "C 0.518 -1.449 -0.845", "C -0.996 1.173 -0.845", "C 0.530 0.306 1.651", "C 1.691 0.976 -0.699", "C -0.821 -1.974 -0.204", "C -2.120 0.276 -0.204", "C -0.810 -0.467 1.936", "C -0.798 -1.935 1.375", "C -2.075 0.277 1.375", "C -2.087 -1.205 -0.724", "C 1.736 -1.985 -0.198", "C -0.851 2.496 -0.198", "C 1.748 -0.476 1.948", "C 0.462 1.752 1.948", "C 0.445 -1.249 -2.311", "C -0.859 1.009 -2.311"]}, "notes_on_the_results": {"doubts": ["At some sites the cell has almost no gap, so a level is partly filled, and the guest needn't have the cell's charge.", "The lowest form found isn't the same at every site, so a lower one may have been missed at some."]}, "run_times": ["r²SCAN relaxation of the perfect crystal, in the DFT code (2 atoms): 6 s on 8 vCPUs (AMD EPYC).", "r²SCAN relaxation of a fault, with single points of it and of the perfect crystal, in the DFT code (36 atoms): 49 s on 16 vCPUs (AMD EPYC).", "a search of a guest's sites and forms on the learned potential PET-MAD (432 atoms): 614 s on 32 vCPUs (AMD EPYC).", "r²SCAN runs of the wide cell without a guest, in the DFT code, 2 runs (432 atoms): 44 to 302 s each on 16 vCPUs (AMD EPYC, AMD EPYC 9755).", "r²SCAN relaxation and single point of a guest at one site, in the DFT code, 48 runs (432 atoms): 666 to 26,405 s each on 16 vCPUs (AMD EPYC, Intel Xeon).", "HSE06 single points on r²SCAN's structures, in the DFT code (432 atoms): 126 s on one H100.", "PBEsol search for the perfect crystal's volume, in the DFT code (2 atoms): 3 s on 8 vCPUs (AMD EPYC).", "PBEsol single points on r²SCAN's structures, in the DFT code, 3 runs (432 atoms): 622 to 2,268 s each on 16 vCPUs (AMD EPYC 9755, Intel Xeon)."]}